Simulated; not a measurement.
{"series": "Wet etching by H₂O₂ with HCl, as an oxidant, with 3 further water molecules: Si(SiH₃)–SiH₃, with H or OH on the centre", "what_changes": "the number of OH groups on the centre", "about": "These values are gathered from the members' own records, and the series may have further members that aren't given here. A pair of members is compared in the methods that have both. The methods disagree on it if two put it in opposite orders, each by more than any stated margin, and it's otherwise too close to tell if one is within that margin. Signs are counted likewise. A percentage is null where the mean size is within the margin. Agreement between methods doesn't show that they're right.", "quantities": [{"quantity": "the free-energy barrier at 25 °C, in kJ/mol, as the largest rise from the separate reactants, their complex or an intermediate", "methods_and_checks": ["Each cluster is a free molecule, whose name gives the bond that breaks after a dash, or as atoms 1 and 2 of its SMILES, and one step's rate isn't a film's etch rate. The functionals' values are def2-TZVPD single points by PySCF 2.15.1, in SMD water unless another continuum is named, on B3LYP-D4's structures, which a learned potential proposed, and with B3LYP-D4's vibrations. Any CCSD(T) is Psi4 1.11's DLPNO, with MP2's correction to the basis limit and ωB97M-V's solvation. The separate reactants are the cluster alone, and the etchant with its waters, each at 1 mol/L but for water, which is pure. Every method's barrier is along the path whose top is the lowest found by ωB97M-V, though it may start from a minimum beside that path, and every method's highest free energy is on that same path, which needn't be the lowest by the other methods. These calculations missed their check against measurements. ωB97M-V's barriers are 13 kJ/mol (17%) off on average for molecules in water, and order 49 of 53 clearly different pairs rightly, but its differences are about as far off as the measured ones are large. Against films' etch rates it's 27 kJ/mol (30%) off for Si, Ge and their compounds, and 44 (54%) too low for metals' oxides. It orders only 24 of 35 clear pairs of films rightly, and wrongly makes nitride faster than silica in dilute HF, and Ge slower than Si in H₂O₂.", "In our oxidations by peroxides, ωB97M-V is on average 14 kJ/mol (about 12% of the barrier) above CCSD(T) at 100 highest saddles whose O–O is over 1.7 Å, by up to 49, but on average level with it at 292 shorter ones. So a barrier with a long O–O is probably too high, and its choice between two mechanisms with unlike O–O lengths is unreliable.", "The products' complex is the lowest oxidised form that was found, which may lie further steps beyond the last saddle.", "The etchant's parts start together, and the cost of bringing them together from a dilute bath is left out."], "members": [{"member": "SiH₂(SiH₃)–SiH₃", "note": "Oxidation in one step. Its zero leaves out the coming together of Cl⁻, H₃O⁺ and H₂O₂ from a dilute bath, whose free energy is +42 kJ/mol by ωB97M-V at 1 mol/L, from three waters round each. Its record lists a doubt.", "ωB97M-V": 133.3, "PBE0-D3(BJ)": 125.3, "LC-ωPBE-D3(BJ)": 150.2, "CCSD(T)": 134.6, "ωB97M-V in C-PCM": 139.4}, {"member": "SiH(SiH₃)(OH)–SiH₃", "note": "Oxidation in several steps. Its zero leaves out the coming together of Cl⁻, H₃O⁺ and H₂O₂ from a dilute bath, whose free energy is +42 kJ/mol by ωB97M-V at 1 mol/L, from three waters round each.", "ωB97M-V": 99.8, "PBE0-D3(BJ)": 97.3, "r²SCAN-D4": 74.3, "LC-ωPBE-D3(BJ)": 116.6, "ωB97M-V in C-PCM": 96.0}, {"member": "Si(SiH₃)(OH)₂–SiH₃", "note": "Oxidation in several steps. Its zero leaves out the coming together of Cl⁻, H₃O⁺ and H₂O₂ from a dilute bath, whose free energy is +42 kJ/mol by ωB97M-V at 1 mol/L, from three waters round each.", "ωB97M-V": 89.1, "PBE0-D3(BJ)": 72.9, "r²SCAN-D4": 51.8, "LC-ωPBE-D3(BJ)": 106.7, "ωB97M-V in C-PCM": 84.7}]}, {"quantity": "the path's highest free energy above the separate reactants at 25 °C, in kJ/mol", "methods_and_checks": ["Each cluster is a free molecule, whose name gives the bond that breaks after a dash, or as atoms 1 and 2 of its SMILES, and one step's rate isn't a film's etch rate. The functionals' values are def2-TZVPD single points by PySCF 2.15.1, in SMD water unless another continuum is named, on B3LYP-D4's structures, which a learned potential proposed, and with B3LYP-D4's vibrations. Any CCSD(T) is Psi4 1.11's DLPNO, with MP2's correction to the basis limit and ωB97M-V's solvation. The separate reactants are the cluster alone, and the etchant with its waters, each at 1 mol/L but for water, which is pure. Every method's barrier is along the path whose top is the lowest found by ωB97M-V, though it may start from a minimum beside that path, and every method's highest free energy is on that same path, which needn't be the lowest by the other methods. These calculations missed their check against measurements. ωB97M-V's barriers are 13 kJ/mol (17%) off on average for molecules in water, and order 49 of 53 clearly different pairs rightly, but its differences are about as far off as the measured ones are large. Against films' etch rates it's 27 kJ/mol (30%) off for Si, Ge and their compounds, and 44 (54%) too low for metals' oxides. It orders only 24 of 35 clear pairs of films rightly, and wrongly makes nitride faster than silica in dilute HF, and Ge slower than Si in H₂O₂.", "In our oxidations by peroxides, ωB97M-V is on average 14 kJ/mol (about 12% of the barrier) above CCSD(T) at 100 highest saddles whose O–O is over 1.7 Å, by up to 49, but on average level with it at 292 shorter ones. So a barrier with a long O–O is probably too high, and its choice between two mechanisms with unlike O–O lengths is unreliable.", "The products' complex is the lowest oxidised form that was found, which may lie further steps beyond the last saddle.", "The etchant's parts start together, and the cost of bringing them together from a dilute bath is left out."], "members": [{"member": "SiH₂(SiH₃)–SiH₃", "ωB97M-V": 133.3, "PBE0-D3(BJ)": 125.3, "LC-ωPBE-D3(BJ)": 150.2, "CCSD(T)": 134.6, "ωB97M-V in C-PCM": 139.4}, {"member": "SiH(SiH₃)(OH)–SiH₃", "ωB97M-V": 99.8, "PBE0-D3(BJ)": 97.3, "r²SCAN-D4": 74.3, "LC-ωPBE-D3(BJ)": 116.6, "ωB97M-V in C-PCM": 96.0}, {"member": "Si(SiH₃)(OH)₂–SiH₃", "ωB97M-V": 89.1, "PBE0-D3(BJ)": 72.9, "r²SCAN-D4": 51.8, "LC-ωPBE-D3(BJ)": 106.7, "ωB97M-V in C-PCM": 84.7}]}]}